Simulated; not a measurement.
{"reaction": "RuCl4 + CH3OH → Ru(CH3O)Cl3 + HCl", "what": "Protolysis in the gas: the CH3O of CH3OH takes the place of Cl on Ru, and that leaves with its H.", "about": "One reaction of two uncharged molecules in the gas. The first is a precursor for atomic layer or chemical vapour deposition, a fragment of one or the product of its earlier exchanges, and the other a co-reactant, etchant, by-product or radical that it may meet. Such reactions run where doses overlap, and are only analogues of those on a surface. The reaction was listed by rule, so the same pair may react faster in another way, and its molecules may never have been made. Each is taken as a monomer, though some, such as BH3 and many of Al's, dimerise. Formulas show which atoms are joined, and no multiple bonds.", "method": {"program": "PySCF 2.15.1, in Gaussian basis sets with density fitting. Elements beyond Kr have scalar-relativistic core potentials, and lighter ones no relativity.", "search": "The learned potential OrbMol-v2 searched each molecule's shapes, conformers and spins. It sought the path from random guesses with the bonds half made, and by drawing the free molecules together, and followed each saddle down on both sides. Isomers of one complex are taken to interconvert freely.", "structures": "The lowest few forms of each molecule and the lowest path's saddles were relaxed in ωB97X-D3(BJ), in def2-TZVP with def2-SVP on C and H. So were that path's intermediates, and the reactants' complex and the deepest one where the potential binds them by over 34 kJ/mol, in one whole spin. That functional also gave the harmonic vibrations (by finite differences), the dipoles, the Mayer bond orders and the Hirshfeld charges, whose free atoms are spherical, spin-restricted Hartree–Fock ones.", "energies": "Single points on those structures in def2-TZVPD, with no counterpoise correction. ωB97M-V is the main method, and each molecule has the spin that is lowest in it. Open shells are unrestricted, and so is a singlet saddle, pair's complex or molecule with a partly filled d shell, where ωB97X-D3(BJ) finds that lower. Those states were tested for stability only in that functional, from which the others start. The d⁰ molecules of Cr, Ru and Os were tested too, unless a doubt says otherwise, but are taken as open shells only where all four functionals prefer that by 8 kJ/mol or more, since exact exchange favours it. Other singlet molecules are restricted and untested. r²SCAN has no exact exchange, and usually puts barriers too low. Spin–orbit coupling is left out, but for the levels of free O, OH and halogen atoms, which are from separate first-order PBE0 runs in our DFT code.", "CCSD(T)": "On restricted Hartree–Fock orbitals with a frozen core, in def2-TZVPP, plus MP2's change on going to def2-QZVPP. It isn't extrapolated to a complete basis. Transition metals' outer s and p shells, and the d shells of Ga to Br and In to I, are correlated in these valence bases with no counterpoise correction, which overbinds their saddles and complexes (by up to 26 kJ/mol, or 39%, in a few tests in MP2).", "thermal_terms": "Ideal gases at 1 bar, of rigid rotors with unscaled harmonic vibrations, each in one conformer. The entropy of modes under about 100 cm⁻¹ is damped by Grimme's formula. All the methods share these terms.", "rates": "Transition-state theory from the free reactants over each saddle, with Eckart's tunnelling. That is in series with their meeting, as hard spheres 5 Å across, and with the products' parting, by detailed balance with such a meeting (or for a single product, with its falling apart at kT/h). They're forward rates, in the limit of high pressure, with any complex in a steady state. An error of 10 kJ/mol changes one eightfold at 300 °C. The shared entropies' error can be tenfold too, and isn't in the spread."}, "known_errors": ["Against measurements on small molecules, ωB97M-V missed three of our five marks. Its reaction enthalpies are off by 7 kJ/mol on average (8%) in 27 cases with no transition metal, which passed, and by 20 (24%) in 14 with one, which missed. Its 16 rates of abstraction are off threefold on average, which passed. Its 12 other rates are off twentyfold, and their changes between like cases by 106%, which missed. The worst are its only two of transition metals: Ti(NMe2)4 with NH3 is ten million times too slow, for no known reason, and Fe(CO)4 with H2, which changes spin, 20,000 times too fast. Its 20 activation energies are off by 7 kJ/mol (42%), which missed. In that order CCSD(T), which lacks that Ti case, is off by 6%, 16%, elevenfold, eightfold and 21%. Four more cases have no calculated rate. Nearly all the rates are of silanes and germanes, and none is of Mo, W, Ru, Rh or Ir, nor of an exchange between centres, a silylation, an addition to an oxo or a transfer of O.", "In 47 random cases with a rate, most of them small, a separate search from other random starts gave one over ten times higher in 1 (2%), by 300,000 times, and over ten times lower in 2.", "DFT refines only the potential's lowest saddle for a stage, unless that fails. "], "molecules": {"RuCl4": {"spin": "singlet", "other_spins_over_it_kJ_mol": {"quintet": {"ωB97M-V": 25.2, "PW6B95-D3(BJ)": 20.9, "PBE0-D3(BJ)": 6.1, "r²SCAN-D4": -11.8}, "triplet": {"ωB97M-V": 33.0, "PW6B95-D3(BJ)": 28.4, "PBE0-D3(BJ)": 22.0, "r²SCAN-D4": 18.0}}, "reacting_bonds": ["Ru–Cl 2.16 Å, order 1.10"], "charges_e": ["Ru +0.51"], "dipole_D": 0.01, "symmetry_number": 12}, "CH3OH": {"spin": "singlet", "reacting_bonds": ["H–O 0.96 Å, order 0.98"], "dipole_D": 1.78, "symmetry_number": 1}, "Ru(CH3O)Cl3": {"spin": "singlet", "other_spins_over_it_kJ_mol": {"triplet": {"ωB97M-V": 21.7, "PW6B95-D3(BJ)": 16.8, "PBE0-D3(BJ)": 12.3, "r²SCAN-D4": 8.6}, "quintet": {"ωB97M-V": 30.2, "PW6B95-D3(BJ)": 25.1, "PBE0-D3(BJ)": 11.4, "r²SCAN-D4": -6.6}}, "reacting_bonds": ["Ru–O 1.80 Å, order 1.03"], "charges_e": ["Ru +0.57"], "dipole_D": 4.0, "symmetry_number": 1}, "HCl": {"spin": "singlet", "reacting_bonds": ["H–Cl 1.28 Å, order 0.99"], "dipole_D": 1.26, "symmetry_number": 1}}, "reaction_enthalpy_at_298_K_kJ_mol": {"ωB97M-V": 17.3, "PW6B95-D3(BJ)": 25.1, "PBE0-D3(BJ)": 23.3, "r²SCAN-D4": 16.4, "CCSD(T)": 15.5, "range": "9.6 kJ/mol, 49% of their mean size", "signs": "agree"}, "of_which_zero_point_kJ_mol": -10.3, "reaction_entropy_at_298_K_J_mol_K": 0.1, "ωB97M-V_reaction_free_energy_at_1_bar_kJ_mol": {"100 °C": 17.7, "200 °C": 18.1, "300 °C": 18.4, "400 °C": 18.7}, "paths": [{"whole_spin": "singlet", "tries": 192, "path": "The lowest found. A lower one may exist.", "stages": [{"saddle_between": "the reactants' complex and the products' complex, by descents in DFT", "imaginary_mode_cm-1": "994i", "enthalpy_over_the_free_reactants_at_298_K_kJ_mol": {"ωB97M-V": 13.2, "PW6B95-D3(BJ)": 20.7, "PBE0-D3(BJ)": 12.6, "r²SCAN-D4": 5.2, "CCSD(T)": 9.3, "range": "15.5 kJ/mol, 127% of their mean size", "signs": "agree"}, "of_which_zero_point_kJ_mol": -7.6, "entropy_at_298_K_J_mol_K": -153.8, "parting": ["Ru–Cl 2.49 Å, order 0.58", "H–O 1.23 Å, order 0.37"], "forming": ["Ru–O 1.87 Å, order 0.75", "H–Cl 1.54 Å, order 0.55"], "charge_on_the_first_reactants_atoms_e": -0.16, "structure_Å": "Ru 0.00 0.00 0.00; Cl -1.35 1.46 1.06; Cl 0.76 -0.89 1.81; Cl 1.05 -1.75 -1.42; Cl 1.21 1.53 -0.92; C -2.69 -0.52 -1.21; H -3.21 -0.41 -0.25; H -3.14 -1.31 -1.82; H -2.70 0.44 -1.75; O -1.33 -0.91 -0.96; H -0.48 -1.60 -1.53"}], "lowest_complexes_found": [{"what": "the reactants' complex", "enthalpy_over_the_free_reactants_at_298_K_kJ_mol": {"ωB97M-V": -67.8, "PW6B95-D3(BJ)": -60.3, "PBE0-D3(BJ)": -59.7, "r²SCAN-D4": -62.9, "range": "8.1 kJ/mol, 13% of their mean size", "signs": "agree"}, "entropy_at_298_K_J_mol_K": -149.0, "parting": ["Ru–Cl 2.18 Å, order 1.04", "H–O 0.97 Å, order 0.94"], "forming": ["Ru–O 2.22 Å, order 0.29", "H–Cl 2.63 Å, order 0.00"], "charge_on_the_first_reactants_atoms_e": -0.17}]}], "rates": {"°C": [100, 200, 300, 400], "log10_rate_constant_cm3_per_molecule_and_s": {"ωB97M-V": [-16.3, -15.7, -15.3, -15.0], "PW6B95-D3(BJ)": [-17.4, -16.6, -16.0, -15.6], "PBE0-D3(BJ)": [-16.2, -15.6, -15.2, -14.9], "r²SCAN-D4": [-15.2, -14.8, -14.5, -14.3], "CCSD(T)": [-15.8, -15.3, -14.9, -14.6], "range": [2.2, 1.8, 1.5, 1.3]}, "ωB97M-V_log10_chance_per_collision": [-6.9, -6.4, -6.0, -5.7], "ωB97M-V_limited_at_300_°C_by": "a saddle", "ωB97M-V_tunnelling_factor_at_the_highest_saddle": [0.99, 0.97, 0.97, 0.96]}, "doubts": ["Some of these results are doubtful; see the notes after them."], "notes_on_the_results": {"doubts": ["RuCl4 is lower as a quintet in r²SCAN-D4 (12 kJ/mol), but every method's values are for the singlet.", "Ru(CH3O)Cl3 is lower as a quintet in r²SCAN-D4 (7 kJ/mol), but every method's values are for the singlet."]}, "run_times": ["search over shapes, conformers and spins, with the learned potential OrbMol-v2, 4 runs (2 to 9 atoms): 10 to 58 s each on 4 vCPUs (AMD EPYC).", "ωB97X-D3(BJ) relaxations and vibrations, and single points in four functionals, in PySCF (5 atoms): 3,400 s on 16 vCPUs (AMD EPYC).", "ωB97X-D3(BJ) relaxations and vibrations, and single points in four functionals, in PySCF, 2 runs (2 to 6 atoms): 8 to 31 s each on 4 vCPUs (AMD EPYC).", "ωB97X-D3(BJ) relaxations and vibrations, and single points in four functionals, in PySCF (9 atoms): 1,875 s on 8 vCPUs (AMD EPYC).", "search for a reaction's path, with the learned potential OrbMol-v2, 2 runs (11 atoms): 193 to 362 s each on 16 vCPUs (AMD EPYC).", "ωB97X-D3(BJ) saddle search and vibrations, and single points in four functionals, in PySCF (11 atoms): 1,687 s on 8 vCPUs (AMD EPYC).", "ωB97X-D3(BJ) relaxation of a complex, its vibrations, and single points in four functionals, in PySCF (11 atoms): 982 s on 8 vCPUs (AMD EPYC).", "CCSD(T) in a triple-zeta basis, and MP2 in that and a quadruple-zeta one, in PySCF, 2 runs (9 to 11 atoms): 898 to 2,430 s each on 16 vCPUs (AMD EPYC).", "CCSD(T) in a triple-zeta basis, and MP2 in that and a quadruple-zeta one, in PySCF (5 atoms): 392 s on 8 vCPUs (AMD EPYC).", "CCSD(T) in a triple-zeta basis, and MP2 in that and a quadruple-zeta one, in PySCF, 2 runs (2 to 6 atoms): 4 to 21 s each on 4 vCPUs (AMD EPYC)."]}